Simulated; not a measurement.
{"property": "ideal shear strength", "host": "VAl3", "host_structure": "D0₂₂", "load": "shear on (0 0 1) along [0 1 0]", "series": ["Ideal strengths of D0₂₂ VAl3", "The ideal strength of D0₂₂ crystals in shear on (0 0 1) along [0 1 0]"], "definition": "The crystal's (0 0 1) planes, whose normal is z, are sheared evenly towards [0 1 0], which is x, with its atoms and the other five stresses relaxed. The ideal strength is the first peak of the true stress against the engineering strain, along a path that keeps the cell's periodicity and the symmetry that the load leaves. It is an upper bound for a crystal with no defects, and real ones usually fail far below it.", "method": "r²SCAN, PBEsol and RPBE each relaxed the crystal and followed its own path, in VASP 6.6.1 (a patched build), in a cell of 4 atoms with 3,087 k-points and Methfessel–Paxton smearing of 0.2 eV. All values are from plane waves to 600 eV and the PAW datasets V_sv_GW and Al. Stresses were corrected for the basis's Pulay stress. An optimiser of ours relaxed whatever the load's symmetry leaves free, until what was left should change the stress by about 1% or 0.02 GPa, though a point, even the peak, can be some 6% high where the crystal is about to give way. The highest point was then nudged, within that symmetry, and relaxed again more tightly. A fall of under 2% or 0.12 GPa isn't counted as a peak. The peak is the highest calculated point, so its strain can be off by half a step, and its stress can be about 2% low. The runs had no spin, and at the highest stress a start from parallel moments found no lower state. r²SCAN's path was tested near its highest stress, and further back if it was unstable there. The test took the phonons by finite displacements (Phonopy), at the 8 wavevectors of a supercell of 32 atoms with 128 k-points, and long waves in every direction from the elastic constants under that stress. It misses instabilities at other wavevectors, and any that has healed by that strain. Wavevectors are in the conventional cell's reciprocal vectors. There is no spin–orbit coupling, zero-point motion or temperature.", "known_errors": "On the cases calculated so far, the main method missed its check against published measurements, most of them taken from abstracts or at second hand: a crystal's lowest limit in shear differed from the stress at an indenter's first pop-in by 38% (1.9 GPa) at the median of 22 crystals, and was the higher in 12, and the order was right in 83% of the pairs whose measurements differ by over 30%. In a sample of cases, a finer k-mesh with less smearing moved most peaks by under 1%, but several metals' by up to 7%. Where a curve pauses, the mesh can also decide whether that pause counts as the first peak, and so change the value severalfold. Single points in a second code, our DFT code, on the same structures gave most peak stresses within 2%, and all over 1 GPa within 6%. A metal's first slope is less certain than its peak. ", "peak_stress_GPa": {"r2SCAN": 19.8, "PBEsol": 17.5, "RPBE": 15.9}, "agreement": "The methods span 3.9 GPa, or 22% of their mean size.", "strain_at_the_peak_percent": {"r2SCAN": 26.8, "PBEsol": 26.3, "RPBE": 26.4}, "how_the_path_ends": {"r2SCAN, PBEsol and RPBE": "The stress passes through a smooth peak."}, "earlier_instability": "In r²SCAN the path becomes unstable at about 21.1% strain and 18.7 GPa, which is 95% of its highest stress, by a soft phonon at q = (0.5, 0.5, 0). Beyond that the crystal would leave this path. It may fail there, or turn into a less symmetric form that carries more, which wasn't followed.", "peak_stress_over_modulus_under_this_load_r2SCAN": 0.17, "unstrained_crystal": {"space_group": "I4/mmm (139)", "conventional_cell_to_which_the_indices_refer": {"r2SCAN": {"a_ang": 3.742, "c_ang": 8.234}, "PBEsol": {"a_ang": 3.74, "c_ang": 8.25}, "RPBE": {"a_ang": 3.794, "c_ang": 8.362}}, "modulus_under_this_load_from_the_elastic_constants_r2SCAN_GPa": 116, "the_same_from_a_parabola_through_the_path's_first_three_points_r2SCAN_GPa": 117, "structure_r2SCAN": {"cell_ang": [[1.871, 1.871, 4.117], [-1.871, -1.871, 4.117], [1.871, -1.871, -4.117]], "atoms_ang": ["V 0.000 0.000 0.000", "Al 0.000 0.000 4.117", "Al 1.871 0.000 2.059", "Al 0.000 -1.871 2.059"]}}, "path_r2SCAN": {"columns": ["strain_percent", "stress_GPa", "energy_meV_per_atom", "volume_change_percent", "strain_along_z_percent", "the_V–Al_bond_that_stretches_most_ang"], "rows": ["0.0 | 0.0 | 0.0 | 0.0 | 0.0 | 2.782", "1.4 | 1.62 | 1.0 | 0.0 | 0.0 | 2.804", "3.5 | 4.03 | 6.4 | 0.1 | 0.1 | 2.84", "7.0 | 7.87 | 25.1 | 0.5 | 0.4 | 2.904", "10.5 | 11.4 | 55.3 | 1.1 | 1.0 | 2.975", "14.0 | 14.4 | 95.4 | 1.8 | 1.6 | 3.052", "17.5 | 17.0 | 143.8 | 2.8 | 2.4 | 3.135", "21.0 | 18.7 | 197.5 | 3.8 | 3.3 | 3.224", "24.5 | 19.5 | 252.9 | 5.0 | 4.3 | 3.322", "26.8 | 19.8 | 288.6 | 5.6 | 4.9 | 3.386", "28.0 | 19.8 | 307.7 | 6.0 | 5.3 | 3.424", "29.8 | 19.3 | 332.1 | 6.4 | 5.9 | 3.48"]}, "tests_of_stability_r2SCAN": {"columns": ["strain_percent", "lowest_phonon", "stiffness_of_the_softest_long_wave_GPa"], "rows": ["14.0 | 3.39 THz at q = (0.5, 0.5, 0) | 44.1", "21.0 | 0.41 THz at q = (0.5, 0.5, 0) | 11.3", "24.5 | 2.41i THz at q = (0.5, 0.5, 0) | 2.7"]}, "path_PBEsol_strain_percent_and_stress_GPa": "0.0 0.0; 1.4 1.5; 3.5 3.72; 7.0 7.25; 10.5 10.4; 14.0 13.2; 17.5 15.4; 21.0 16.8; 24.5 17.4; 26.3 17.5; 28.0 17.4; 28.9 17.0", "path_RPBE_strain_percent_and_stress_GPa": "0.0 0.0; 1.4 1.35; 3.5 3.36; 7.0 6.55; 10.5 9.43; 14.0 11.9; 17.5 13.9; 21.0 15.1; 24.5 15.7; 26.4 15.9; 28.0 15.8; 28.9 15.5; 29.8 15.1", "at_the_highest_stress_r2SCAN": {"space_group": "C2/m (12)", "stresses_xx_yy_zz_yz_xz_xy_GPa_tension_positive": [0.01, 0.0, -0.01, 0.0, 19.8, 0.0], "bonds_in_the_cell_with_their_lengths_unstrained_and_here_ang": ["2 V–Al: 2.78 to 3.39", "2 Al–Al: 2.78 to 3.25", "2 Al–Al: 2.65 to 2.76", "4 Al–Al: 2.78 to 2.89", "4 V–Al: 2.78 to 2.83", "4 V–Al: 2.65 to 2.66", "2 Al–Al: 2.65 to 2.57", "2 Al–Al: 2.78 to 2.60", "2 V–Al: 2.78 to 2.57"], "structure": {"cell_ang": [[3.071, 1.789, 4.319], [-0.868, -1.789, 4.319], [0.868, -1.789, -4.319]], "atoms_ang": ["V 0.000 0.000 0.000", "Al 1.102 0.000 4.319", "Al 2.586 0.000 2.187", "Al 0.486 -1.789 2.132"]}}, "run_times": ["r²SCAN relaxation of the crystal, in VASP (4 atoms): 1,114 s on 16 vCPUs (AMD EPYC).", "r²SCAN relaxations along the path, in VASP, 4 runs (4 atoms): 755 to 1,323 s each on 16 vCPUs (AMD EPYC).", "r²SCAN single point at the peak, and a trial of moments, in VASP (4 atoms): 1,049 s on 16 vCPUs (AMD EPYC).", "r²SCAN phonons and stiffness of the unstrained crystal, in VASP (32 atoms): 4,543 s on 32 vCPUs (AMD EPYC).", "r²SCAN phonons and stiffness of the strained crystal, in VASP, 3 runs (32 atoms): 8,571 to 11,731 s each on 32 vCPUs (AMD EPYC).", "PBEsol relaxation of the crystal, in VASP (4 atoms): 89 s on 16 vCPUs (AMD EPYC).", "PBEsol relaxations along the path, in VASP, 2 runs (4 atoms): 179 to 1,216 s each on 16 vCPUs (AMD EPYC).", "RPBE relaxation of the crystal, in VASP (4 atoms): 99 s on 16 vCPUs (AMD EPYC).", "RPBE relaxations along the path, in VASP, 2 runs (4 atoms): 441 to 1,337 s each on 16 vCPUs (AMD EPYC, Intel Xeon)."]}